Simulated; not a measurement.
{"reaction": "Pt(PF3)3 + H2 → PtH2(PF3)3", "what": "Oxidative addition in the gas: the metal inserts into the H–H bond of H2.", "about": "One reaction of two uncharged molecules in the gas. The first is a precursor for atomic layer or chemical vapour deposition, a fragment of one or the product of its earlier exchanges, and the other a co-reactant, etchant, by-product or radical that it may meet. Such reactions run where doses overlap, and are only analogues of those on a surface. The reaction was listed by rule, so the same pair may react faster in another way, and its molecules may never have been made. Each is taken as a monomer, though some, such as BH3 and many of Al's, dimerise. Formulas show which atoms are joined, and no multiple bonds.", "method": {"program": "PySCF 2.15.1, in Gaussian basis sets with density fitting. Elements beyond Kr have scalar-relativistic core potentials, and lighter ones no relativity.", "search": "The learned potential OrbMol-v2 searched each molecule's shapes, conformers and spins. It sought the path from random guesses with the bonds half made, and by drawing the free molecules together, and followed each saddle down on both sides. Isomers of one complex are taken to interconvert freely.", "structures": "The lowest few forms of each molecule and the lowest path's saddles were relaxed in ωB97X-D3(BJ), in def2-TZVP with def2-SVP on C and H. So were that path's intermediates, and the reactants' complex and the deepest one where the potential binds them by over 34 kJ/mol, in one whole spin. That functional also gave the harmonic vibrations (by finite differences), the dipoles, the Mayer bond orders and the Hirshfeld charges, whose free atoms are spherical, spin-restricted Hartree–Fock ones.", "energies": "Single points on those structures in def2-TZVPD, with no counterpoise correction. ωB97M-V is the main method, and each molecule has the spin that is lowest in it. Open shells are unrestricted, and so is a singlet saddle, pair's complex or molecule with a partly filled d shell, where ωB97X-D3(BJ) finds that lower. Those states were tested for stability only in that functional, from which the others start. The d⁰ molecules of Cr, Ru and Os were tested too, unless a doubt says otherwise, but are taken as open shells only where all four functionals prefer that by 8 kJ/mol or more, since exact exchange favours it. Other singlet molecules are restricted and untested. r²SCAN has no exact exchange, and usually puts barriers too low. Spin–orbit coupling is left out, but for the levels of free O, OH and halogen atoms, which are from separate first-order PBE0 runs in our DFT code.", "thermal_terms": "Ideal gases at 1 bar, of rigid rotors with unscaled harmonic vibrations, each in one conformer. The entropy of modes under about 100 cm⁻¹ is damped by Grimme's formula. All the methods share these terms.", "rates": "Transition-state theory from the free reactants over each saddle, with Eckart's tunnelling. That is in series with their meeting, as hard spheres 5 Å across, and with the products' parting, by detailed balance with such a meeting (or for a single product, with its falling apart at kT/h). They're forward rates, in the limit of high pressure, with any complex in a steady state. An error of 10 kJ/mol changes one eightfold at 300 °C. The shared entropies' error can be tenfold too, and isn't in the spread."}, "known_errors": ["Against measurements on small molecules, ωB97M-V missed three of our five marks. Its reaction enthalpies are off by 7 kJ/mol on average (8%) in 27 cases with no transition metal, which passed, and by 20 (24%) in 14 with one, which missed. Its 16 rates of abstraction are off threefold on average, which passed. Its 12 other rates are off twentyfold, and their changes between like cases by 106%, which missed. The worst are its only two of transition metals: Ti(NMe2)4 with NH3 is ten million times too slow, for no known reason, and Fe(CO)4 with H2, which changes spin, 20,000 times too fast. Its 20 activation energies are off by 7 kJ/mol (42%), which missed. In that order CCSD(T), which lacks that Ti case, is off by 6%, 16%, elevenfold, eightfold and 21%. Four more cases have no calculated rate. Nearly all the rates are of silanes and germanes, and none is of Mo, W, Ru, Rh or Ir, nor of an exchange between centres, a silylation, an addition to an oxo or a transfer of O.", "In 47 random cases with a rate, most of them small, a separate search from other random starts gave one over ten times higher in 1 (2%), by 300,000 times, and over ten times lower in 2.", "DFT refines only the potential's lowest saddle for a stage, unless that fails. "], "molecules": {"Pt(PF3)3": {"spin": "singlet", "charges_e": ["Pt -0.03"], "dipole_D": 0.01, "symmetry_number": 6}, "H2": {"spin": "singlet", "reacting_bonds": ["H–H 0.76 Å, order 1.00"], "dipole_D": 0.0, "symmetry_number": 2}, "PtH2(PF3)3": {"spin": "singlet", "reacting_bonds": ["Pt–H 1.63 Å, order 0.69", "Pt–H 1.64 Å, order 0.64"], "charges_e": ["Pt +0.06"], "dipole_D": 0.0, "symmetry_number": 6}}, "the_parted_bond_in_the_product": "H–H 3.26 Å, order 0.14", "reaction_enthalpy_at_298_K_kJ_mol": {"ωB97M-V": -14.3, "PW6B95-D3(BJ)": 5.1, "PBE0-D3(BJ)": -16.7, "r²SCAN-D4": -20.7, "range": "25.8 kJ/mol, 182% of their mean size", "signs": "differ"}, "of_which_zero_point_kJ_mol": 15.9, "reaction_entropy_at_298_K_J_mol_K": -123.4, "ωB97M-V_reaction_free_energy_at_1_bar_kJ_mol": {"100 °C": 31.8, "200 °C": 44.4, "300 °C": 57.1, "400 °C": 69.8}, "paths": [{"whole_spin": "singlet", "tries": 128, "path": "The lowest found. A lower one may exist.", "stages": [{"no_barrier": "On the potential the free reactants can fall together into an intermediate with both the old and the new bonds with no barrier. ωB97X-D3(BJ) single points at 19 places on that approach, from +5 to -8 kJ/mol over those molecules in their lowest spins, show none over 4 kJ/mol, though one between two of them wouldn't show, and that functional and basis tend to bind more than ωB97M-V does."}, {"imaginary_mode_cm-1": "719i", "enthalpy_over_the_free_reactants_at_298_K_kJ_mol": {"ωB97M-V": 17.8, "PW6B95-D3(BJ)": 38.1, "PBE0-D3(BJ)": 17.1, "r²SCAN-D4": 13.7, "range": "24.4 kJ/mol, 113% of their mean size", "signs": "agree"}, "of_which_zero_point_kJ_mol": 7.3, "entropy_at_298_K_J_mol_K": -103.9, "parting": ["H–H 1.39 Å, order 0.30"], "forming": ["Pt–H 1.64 Å, order 0.62", "Pt–H 1.62 Å, order 0.62"], "charge_on_the_first_reactants_atoms_e": 0.06, "structure_Å": "Pt 0.00 0.00 0.00; F -3.07 0.91 -0.87; P -1.81 1.33 -0.05; F -1.66 2.79 -0.59; F -2.53 1.65 1.29; F 2.86 1.57 0.15; P 1.65 1.27 -0.79; F 2.44 0.80 -2.04; F 1.34 2.73 -1.24; F 0.15 -3.19 -0.80; P -0.09 -1.76 -1.39; F -1.40 -2.08 -2.17; F 0.91 -1.83 -2.59; H 0.71 -0.24 1.46; H -0.53 -0.85 1.27"}], "lowest_complexes_found": [{"what": "an intermediate with both the old and the new bonds", "enthalpy_over_the_free_reactants_at_298_K_kJ_mol": {"ωB97M-V": -6.4, "PW6B95-D3(BJ)": 7.3, "PBE0-D3(BJ)": -5.7, "r²SCAN-D4": -4.2, "range": "13.7 kJ/mol, of values near zero", "signs": "differ"}, "entropy_at_298_K_J_mol_K": -97.2, "parting": ["H–H 0.83 Å, order 0.73"], "forming": ["Pt–H 1.90 Å, order 0.25", "Pt–H 1.90 Å, order 0.25"], "charge_on_the_first_reactants_atoms_e": -0.04}]}], "rates": {"°C": [100, 200, 300, 400], "log10_rate_constant_cm3_per_molecule_and_s": {"ωB97M-V": [-14.2, -13.6, -13.1, -12.8], "PW6B95-D3(BJ)": [-17.0, -15.8, -15.0, -14.4], "PBE0-D3(BJ)": [-14.1, -13.5, -13.1, -12.8], "r²SCAN-D4": [-13.6, -13.1, -12.8, -12.5], "range": [3.4, 2.7, 2.2, 1.9]}, "ωB97M-V_log10_chance_per_collision": [-5.4, -4.8, -4.4, -4.1], "ωB97M-V_limited_at_300_°C_by": "a saddle", "ωB97M-V_tunnelling_factor_at_the_highest_saddle": [1.4, 1.3, 1.2, 1.1]}, "doubts": ["A single product has to lose its energy in collisions, so at a reactor's low pressure the rate can be far lower, or the product may fall apart in another way.", "Some of these results are doubtful; see the notes after them."], "notes_on_the_results": {"doubts": ["On the potential the singlet saddle's descent towards the products stops in a strained form, about 30 kJ/mol over them. The way between the two wasn't sought, so the barrier may be higher.", "The product's values are for its lowest isomer, whose new ligands are 180° apart. The path may end in a higher isomer that has them side by side, and no way between the two was sought."]}, "run_times": ["search over shapes, conformers and spins, with the learned potential OrbMol-v2, 3 runs (2 to 15 atoms): 12 to 33 s each on 4 vCPUs (AMD EPYC, Intel Xeon).", "ωB97X-D3(BJ) relaxations and vibrations, and single points in four functionals, in PySCF, 2 runs (13 to 15 atoms): 1,289 to 2,992 s each on 32 vCPUs (AMD EPYC, Intel Xeon).", "ωB97X-D3(BJ) relaxations and vibrations, and single points in four functionals, in PySCF (2 atoms): 8 s on 4 vCPUs (AMD EPYC).", "search for a reaction's path, with the learned potential OrbMol-v2, 2 runs (15 atoms): 267 to 371 s each on 16 vCPUs (AMD EPYC).", "ωB97X-D3(BJ) single points along a path, in PySCF (15 atoms): 1,355 s on 32 vCPUs (Intel Xeon).", "ωB97X-D3(BJ) saddle search and vibrations, and single points in four functionals, in PySCF (15 atoms): 1,495 s on 32 vCPUs (AMD EPYC).", "ωB97X-D3(BJ) relaxation of a complex, its vibrations, and single points in four functionals, in PySCF (15 atoms): 2,219 s on 32 vCPUs (AMD EPYC)."]}